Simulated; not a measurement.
{"material": "Im-3m W(110) on I-42d ZnSnSb₂(110)", "family": "metals on semiconductors and insulators", "design": {"substrate": "ZnSnSb2", "film": "W", "fit": 1}, "method": "One abrupt interface between two stoichiometric slabs in vacuum, at 0 K, with the film strained to the substrate. Indices are on the axes of each space group's standard setting. Each crystal was relaxed beforehand in r²SCAN+rVV10 in VASP. The learned potential PET-MAD ranked its faces and endings, and with D3 chose the arrangement, and but for magnetic metals and some other magnets set the film's thinning and inner displacements and each slab's far face, which DFT holds as they are. r²SCAN+rVV10 in our DFT code (PAW, 480 eV, dipole correction) relaxed up to 6 Å on each side of the interface, and the same atoms of each slab alone, for up to three pairs of endings. The values are those of the pair with the highest work of separation less the cost of its two cuts, which is the potential's less what the bare slabs gain in DFT. Band edges are those of the unstrained bulk crystals in HSE06, plus any spin–orbit shift from r²SCAN in VASP, lined up by the atoms' potentials in each slab's middle, and followed to the interface along any field there.", "check_against_measurements": {"summary": "The barriers were compared with published measurements on 249 pairs, whatever face was measured and with a pair's two barriers related by its measured gap, and were 0.45 eV off for electrons and 0.53 for holes (root mean square), with the largest misses on wide gaps. Their differences between two substrates under one metal beat predicting none, though for electrons only narrowly without the gaps of over 5 eV, but those between two metals on one substrate didn't: they were 0.44 eV off against 0.38, though 70% of those measured at 0.2 eV or more had the right sign. The works were compared with those of 62 pairs, mostly from liquid drops on ceramics or glass and then raised by 28% (the median by which the solid metals' calculated surface energies exceed their liquids' measured surface tensions), and were 0.76 J/m² too high on average, most of all on nitrides, SiC and diamond, and their differences were worse than predicting none (1.04 against 0.54 J/m²). The dipole is unchecked. Where two metals' barriers were calculated to differ by 0.65 eV or more, the measured difference was typically a third of that, so a ranking of metals is the calculation's, and may not hold in real contacts. The 25 electron barriers that were calculated at 0.6 eV or less, with 1.5 eV or more for holes, were 0.5 eV too low on average. About a fifth of the library was added after this comparison: most of its magnets, ordered alloys and semimetals, every crystal of over 24 atoms, and those with Pr, Nd or a noble gas. Eleven electron barriers with those metals, seven of them Cr's, were then 0.77 eV off, or 0.43 without Cr on BN, which was 2.2 eV too low. Three more were stopped unfinished.", "properties": {"electron barrier": {"bar": "missed, with an error in a change of substrate of 0.63 eV, against a bar of 0.40 and 1.31 for predicting no change", "least_change_taken_as_resolved": "0.65 eV"}, "hole barrier": {"bar": "missed, with an error in a change of substrate of 0.80 eV, against a bar of 0.40 and 1.71 for predicting no change", "least_change_taken_as_resolved": "0.8 eV"}}, "failed": {"a barrier's change between two metals on one substrate": "an error of 0.44 eV, against a bar of 0.40 and 0.38 for predicting no change", "work of separation": "an error in a change of 1.04 J/m², against a bar of 0.45 and 0.54 for predicting no change"}}, "warnings": ["Nothing tests whether the two crystals would react, or whether this interface could be grown. Other faces, endings or oxygen contents can give very different values."], "caution": "Some of these results are doubtful; see the notes after them.", "substrate": {"formula": "ZnSnSb2", "space_group": "I-42d", "lattice_lengths_A": [6.287, 6.287, 12.616], "face": "(110)", "cells_in_the_ending": 1, "outer_planes_before_relaxing": "ZnSnSb₂, ZnSnSb₂ at 2.3 Å", "hse06_gap_eV": 0.36, "r2scan_rvv10_gap_without_spin_orbit_coupling_eV": 0.23, "spin_orbit_coupling_included": true, "bare_ionisation_energy_eV": 4.61, "bare_electron_affinity_eV": 4.24}, "film": {"formula": "W", "space_group": "Im-3m", "lattice_lengths_A": [3.159, 3.159, 3.159], "face": "(110)", "cells_in_the_ending": 1, "outer_planes_before_relaxing": "W, W at 2.2 Å", "note": "The lattice lengths are the unstrained crystal's, and the bare levels the strained film's.", "bare_work_function_eV": 4.98}, "fit": "8 cells of W(110) on 1 of ZnSnSb₂(110), with [1-1-2] along [1-11], in 56.1 Å² and 88 atoms; the film is strained by −0.1% and −0.5% in the plane and +0.4% along its normal", "values": {"electron_barrier_eV": 0.12, "hole_barrier_eV": 0.24, "work_of_separation_J_per_m2": 2.48, "shortest_distance_across_A": 2.63, "interface_dipole_eV": 0.61}, "standard_errors": {"electron_barrier_eV": 0.2, "hole_barrier_eV": 0.2, "interface_dipole_eV": 0.2}, "definitions": {"electron_barrier_eV": "The substrate's conduction edge less the Fermi level.", "hole_barrier_eV": "The Fermi level less the substrate's valence edge.", "work_of_separation_J_per_m2": "The energy to part the interface into two relaxed slabs, with the film still strained.", "shortest_distance_across_A": "The shortest distance between an atom of the substrate and one of the film.", "interface_dipole_eV": "How far joining raises the film's levels against the substrate's, from where a common vacuum level puts them.", "standard_errors": "Rough allowances for tied endings, a field in a slab, charge in r²SCAN's bands or a semimetal's gap on the k-mesh. They aren't statistical, and leave out the method's own error."}, "search": ["the learned potential PET-MAD, with D3's dispersion, relaxed 32 placings, and has a work of separation of 2.54 J/m² for this one", "ZnSnSb₂ ends, before relaxing and in one cell of its face, in ZnSnSb₂, ZnSnSb₂ at 2.3 Å"], "other_endings": [], "bonding": "shortest distance across 2.63 Å (W–Sn, the film's atom first); contacts within 1.17 times their covalent radii and 0.7 Å of both atoms' shortest: W–Sn 7.1 per nm² at 2.63–3.22 Å, W–Zn 7.1 per nm² at 2.66–3.16 Å, W–Sb 14.3 per nm² at 2.69–3.22 Å", "structure": {"cell_A": [[7.717, 0.0, 0.0], [-2.595, 7.268, 0.0], [0.0, 0.0, 48.0]], "symbols": "Sb Zn Sn Sb Sb Zn Sn Sb Sb Zn Sn Sb Sb Zn Sn Sb Sb Zn Sn Sb Sb Zn Sn Sb Sb Zn Sn Sb Sb Zn Sn Sb Sb Zn Sn Sb Sb Zn Sn Sb W W W W W W W W W W W W W W W W W W W W W W W W W W W W W W W W W W W W W W W W W W W W W W W W", "substrate_atoms": 40, "positions_from_the_learned_potential_A": [[3.66, 2.76, 7.19], [3.43, 0.21, 7.96], [6.1, 3.93, 7.95], [-1.46, 6.55, 7.15], [2.65, 6.46, 9.54], [-2.51, 7.2, 9.5], [2.55, 3.64, 9.64], [-0.06, 2.57, 9.8], [-1.38, 6.27, 11.73], [-1.3, 3.63, 11.87], [3.86, 0.0, 11.87], [3.92, 2.82, 11.99], [0.06, 2.82, 13.97], [2.56, 3.63, 14.09], [0.0, 0.0, 14.09], [2.48, 6.26, 14.21], [3.78, 2.63, 16.2], [1.26, 7.27, 16.31], [-1.3, 3.63, 16.31], [-1.24, 6.46, 16.43], [2.62, 6.46, 18.42], [0.0, 0.0, 18.54], [2.56, 3.63, 18.54], [-0.08, 2.63, 18.66], [-1.37, 6.26, 20.64], [-1.3, 3.63, 20.76], [3.86, 0.0, 20.76], [3.92, 2.82, 20.88], [0.06, 2.8, 22.84], [2.52, 3.65, 22.92], [-2.57, 7.25, 23.0], [2.5, 6.26, 23.1], [3.75, 2.59, 24.96], [1.27, 7.24, 25.17], [6.36, 3.63, 25.11], [-1.23, 6.44, 25.4], [2.48, 6.52, 27.49], [-2.44, 7.04, 27.61], [2.94, 3.41, 27.5], [-0.16, 2.64, 27.54], [2.63, 0.79, 40.85], [1.32, 7.15, 38.69], [2.62, 0.79, 36.45], [1.32, 7.15, 34.22], [2.61, 0.8, 32.01], [1.29, 7.17, 29.82], [2.62, 3.51, 40.85], [3.9, 2.61, 38.69], [2.61, 3.52, 36.45], [3.9, 2.61, 34.22], [2.61, 3.53, 31.96], [3.93, 2.59, 29.85], [-2.54, 7.15, 40.85], [-1.25, 6.24, 38.69], [-2.54, 7.15, 36.45], [-1.25, 6.24, 34.22], [-2.54, 7.15, 31.95], [-1.23, 6.23, 29.82], [0.05, 2.61, 40.85], [1.33, 1.7, 38.69], [0.04, 2.61, 36.45], [1.33, 1.7, 34.21], [0.05, 2.6, 31.95], [1.39, 1.67, 29.74], [0.04, 5.33, 40.85], [1.32, 4.43, 38.69], [0.03, 5.34, 36.45], [1.32, 4.43, 34.21], [0.05, 5.33, 31.98], [1.3, 4.45, 29.68], [2.61, 6.24, 40.85], [3.89, 5.33, 38.69], [2.6, 6.24, 36.45], [3.89, 5.34, 34.21], [2.62, 6.24, 31.95], [3.93, 5.32, 29.7], [5.2, 1.7, 40.85], [6.48, 0.79, 38.69], [5.19, 1.7, 36.45], [6.48, 0.79, 34.21], [5.21, 1.69, 32.0], [6.47, 0.81, 29.68], [5.19, 4.42, 40.85], [-1.24, 3.52, 38.69], [5.18, 4.43, 36.45], [-1.24, 3.52, 34.22], [5.18, 4.44, 32.01], [6.45, 3.54, 29.81]], "relaxed_positions_A": [[3.66, 2.76, 7.19], [3.43, 0.21, 7.96], [6.1, 3.93, 7.95], [-1.46, 6.55, 7.15], [2.65, 6.46, 9.54], [-2.51, 7.2, 9.5], [2.55, 3.64, 9.64], [-0.06, 2.57, 9.8], [-1.38, 6.27, 11.73], [-1.3, 3.63, 11.87], [3.86, 0.0, 11.87], [3.92, 2.82, 11.99], [0.06, 2.82, 13.97], [2.56, 3.63, 14.09], [0.0, 0.0, 14.09], [2.48, 6.26, 14.21], [3.78, 2.63, 16.2], [1.26, 7.27, 16.31], [-1.3, 3.63, 16.31], [-1.24, 6.46, 16.43], [2.62, 6.46, 18.42], [0.0, 0.0, 18.54], [2.56, 3.63, 18.54], [-0.08, 2.63, 18.66], [-1.37, 6.26, 20.64], [-1.3, 3.63, 20.76], [3.86, 0.0, 20.76], [3.92, 2.82, 20.88], [0.05, 2.8, 22.82], [2.51, 3.67, 22.9], [-2.55, 7.24, 23.03], [2.5, 6.27, 23.1], [3.71, 2.6, 24.96], [1.26, 7.26, 25.17], [6.36, 3.58, 25.12], [-1.24, 6.4, 25.43], [2.44, 6.48, 27.48], [-2.5, 7.0, 27.63], [2.99, 3.37, 27.55], [-0.13, 2.66, 27.54], [2.63, 0.8, 40.87], [1.32, 7.16, 38.71], [2.63, 0.8, 36.48], [1.32, 7.16, 34.23], [2.62, 0.81, 32.02], [1.3, 7.18, 29.82], [2.62, 3.52, 40.87], [3.91, 2.62, 38.71], [2.62, 3.53, 36.48], [3.91, 2.62, 34.24], [2.61, 3.54, 31.98], [3.94, 2.6, 29.87], [-2.53, 7.16, 40.87], [-1.25, 6.25, 38.71], [-2.54, 7.16, 36.48], [-1.25, 6.26, 34.24], [-2.54, 7.16, 31.96], [-1.21, 6.23, 29.82], [0.05, 2.62, 40.87], [1.34, 1.71, 38.71], [0.05, 2.62, 36.48], [1.34, 1.71, 34.23], [0.06, 2.62, 31.97], [1.38, 1.67, 29.76], [0.04, 5.34, 40.87], [1.33, 4.44, 38.71], [0.04, 5.35, 36.48], [1.33, 4.44, 34.23], [0.05, 5.34, 31.99], [1.29, 4.47, 29.71], [2.61, 6.25, 40.87], [3.9, 5.34, 38.71], [2.61, 6.25, 36.48], [3.9, 5.35, 34.23], [2.61, 6.25, 31.96], [3.93, 5.34, 29.73], [5.2, 1.71, 40.87], [6.49, 0.8, 38.71], [5.2, 1.71, 36.48], [6.49, 0.8, 34.23], [5.22, 1.7, 32.02], [6.46, 0.82, 29.68], [5.19, 4.43, 40.87], [-1.24, 3.53, 38.71], [5.19, 4.44, 36.48], [-1.24, 3.53, 34.23], [5.18, 4.45, 32.02], [6.45, 3.54, 29.82]], "largest_force_eV_per_A": 0.03}, "notes_on_the_results": {"known_limit": "Against measurements of liquid metals on crystals with a gap, this method's works of separation did worse than predicting no change. They are those of ideal, clean faces, and can be many times the measured ones, above all on diamond, SiC and nitrides. Our DFT code often warns that a k-mesh, which is shifted off Γ, lacks the crystal's symmetry. For 107 bulk crystals with that warning, the HSE06 gaps were within 0.1 eV of VASP's. Its effect on the slabs is untested. ", "warnings": ["r²SCAN all but closes ZnSnSb₂'s gap, so its edges are less sure.", "The Fermi level has reached r²SCAN's own conduction band, whose carriers hold it back, so the barriers are less sure. The edges are read just behind the relaxed atoms."]}, "run_times": ["structure search with the learned potential PET-MAD and D3 (88 atoms): 124 s on 16 vCPUs (AMD EPYC).", "r²SCAN+rVV10 potentials and edges of a bulk crystal in our DFT code (8 atoms): 10 s on 16 vCPUs (AMD EPYC).", "HSE06 band edges of a bulk crystal in our DFT code (8 atoms): 34 s on 16 vCPUs (Intel Xeon).", "r²SCAN+rVV10 relaxation of a slab in our DFT code, 3 runs (40 to 88 atoms): 30 to 183 s each on 16 vCPUs (AMD EPYC, Intel Xeon).", "r²SCAN+rVV10 single point of a slab in our DFT code (88 atoms): 365 s on 60 vCPUs (AMD EPYC).", "r²SCAN+rVV10 single point of a slab in our DFT code, 2 runs (40 to 48 atoms): 70 to 81 s each on 16 vCPUs (AMD EPYC, Intel Xeon)."]}